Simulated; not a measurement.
{"formula": "Sr10Ca", "space_group": "C2/m", "property": "magnetic ground state among collinear orders", "method": {"name": "r²SCAN", "program": "dft", "known_error": "On metals with no moment on V to Ni or in an f shell in our tests, it told rightly whether a magnet has a net moment or is an antiferromagnet in 4 of 7, gave moments to 7 of 18 that have no magnetic order, and made weak magnets' moments several times too large. Its competing phases and elements may have used any of our builds. Put on one zero, their energies agreed within 0.13 meV per atom in nine of ten, but about one magnetic run in fifty ended in another state."}, "notes": ["The moments are spins alone, and a site's is that within a sphere whose radius is about 0.4 of its atom's shortest bond.", "A label such as Sr1 counts that element's sites, in the structure's order."], "caution": "Some of these results are doubtful; see the notes after them.", "values": {"magnetic_order": "ferromagnetic", "kind_of_order_is_decided_in_this_method": true, "net_moment_μB_per_formula_unit": 2.16, "magnetisation_T": 0.041, "site_moments_μB": {"Sr1": 0.06, "Sr2": 0.07, "Sr3": 0.07, "Sr4": 0.06, "Sr5": 0.06, "Ca": 0.06}, "spin_polarisation_at_fermi_level_percent": -7, "list_of_orders": [{"order": "parallel spins", "energy_meV_per_magnetic_atom": 0}, {"order": "no moments", "energy_meV_per_magnetic_atom": 7.2}]}, "structure": {"cell": {"a": 21.885, "b": 6.066, "c": 9.585, "beta": 105.33}, "sites": [["Sr", "4i", 0.0898, 0, 0.4481], ["Sr", "4i", 0.1798, 0, 0.9087], ["Sr", "4i", 0.2739, 0, 0.3645], ["Sr", "4i", 0.3655, 0, 0.823], ["Sr", "4i", 0.4559, 0, 0.2696], ["Ca", "2a", 0, 0, 0]], "relaxed_in": "r²SCAN", "starting_structure": "a guess, made by putting other elements into another crystal's structure, and relaxing or resizing it with learned potentials"}, "ground_state": {"method": "r²SCAN", "program": "dft", "energy_above_hull_meV_per_atom": 9}, "notes_on_the_results": {"notes": ["By their coarse meshes of k-points, the list's energies can be several meV off.", "The polarisation is averaged over about 0.1 eV, and is negative since it favours the minority spin.", "DFT often gives a metal weak moments that the real one lacks, so this one's may not be real.", "This is the lowest state found from ten collinear starts. The list's distances and energies, per Sr or Ca atom, are from rougher runs with fewer k-points, on the structure to which parallel spins first relaxed. With the two compared states relaxed and with the full k-points, the best other state lies 6.7 meV per Sr or Ca atom higher."]}}